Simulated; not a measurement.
{"material": "Pmc2₁ InGaN₂(100) [wurtzite (11-20)] on R-3m LiRhO₂(0001)", "family": "junctions of semiconductors and insulators", "design": {"substrate": "LiRhO2", "film": "InGaN2", "fit": 1}, "method": "One abrupt interface between two stoichiometric slabs in vacuum, at 0 K, with the film strained to the substrate. Indices are on the axes of each space group's standard setting. Each crystal was relaxed beforehand in r²SCAN+rVV10 in VASP. The learned potential PET-MAD ranked its faces and endings, and with D3 chose the arrangement, and but for magnetic metals and some other magnets set the film's thinning and inner displacements and each slab's far face, which DFT holds as they are. r²SCAN+rVV10 in our DFT code (PAW, 480 eV, dipole correction) relaxed up to 6 Å on each side of the interface, and the same atoms of each slab alone, for up to three pairs of endings. The values are those of the pair with the highest work of separation less the cost of its two cuts, which is the potential's less what the bare slabs gain in DFT. Band edges are those of the unstrained bulk crystals in HSE06, plus any spin–orbit shift from r²SCAN in VASP, lined up by the atoms' potentials in each slab's middle, and followed to the interface along any field there.", "check_against_measurements": {"summary": "The valence offsets were compared with published measurements on 103 pairs, whatever face was measured, and the conduction offsets on 40, many of them derived from measured gaps. They were 0.91 and 0.93 eV off (root mean square). Half of the valence offsets were within 0.38 eV, but 19 missed by over 1 eV, and the worst by 3.9 eV. Sorted afterwards, those with a face that is said to be made neutral by a partly filled plane, or with a warning of a field, did no better than predicting no change, and those with a gap of over 6 eV were about 1.2 eV off. The work and the dipole are unchecked. About a fifth of the library was added after this comparison: most of its magnets, ordered alloys and semimetals, every crystal of over 24 atoms, and those with Pr, Nd or a noble gas.", "properties": {"valence offset": {"bar": "missed, with a mean error in a change of 0.92 eV, against a bar of 0.35 and 1.76 for predicting no change", "least_change_taken_as_resolved": "0.95 eV"}, "conduction offset": {"bar": "missed, with a mean error in a change of 0.70 eV, against a bar of 0.35 and 1.42 for predicting no change", "least_change_taken_as_resolved": "0.95 eV"}}}, "known_limit": "Our DFT code often warns that a k-mesh, which is shifted off Γ, lacks the crystal's symmetry. For 107 bulk crystals with that warning, the HSE06 gaps were within 0.1 eV of VASP's. Its effect on the slabs is untested.", "warnings": ["Under this face, InGaN₂'s ordered cell has planes with unlike shares of In and Ga, where a random alloy's are alike. So its bare levels and the values belong to this ordering and ending, and needn't be the alloy's.", "InGaN₂ is a small ordered cell, which stands for a crystal whose mixed atoms are usually disordered. Its gap and band edges may differ from a random one's by a few tenths of an eV.", "Nothing tests how far the two crystals would react in time, or whether this interface could be grown. Other faces, endings or oxygen contents can give very different values."], "caution": "Some of these results are doubtful; see the notes after them.", "substrate": {"formula": "LiRhO2", "space_group": "R-3m", "lattice_lengths_A": [3.034, 3.034, 13.973], "face": "(0001)", "cells_in_the_ending": 2, "outer_planes_before_relaxing": "Li, O₂ at 1.2 Å, Rh₂ at 2.3 Å", "on_the_relaxed_bare_face": "each element's outermost atom lies at a depth of 0.0 Å for Li, 0.8 Å for O and 1.9 Å for Rh", "hse06_gap_eV": 3.38, "r2scan_rvv10_gap_without_spin_orbit_coupling_eV": 1.85, "spin_orbit_coupling_included": true, "bare_ionisation_energy_eV": 3.77, "bare_electron_affinity_eV": 0.39}, "film": {"formula": "InGaN2", "space_group": "Pmc2_1", "lattice_lengths_A": [3.341, 5.848, 5.45], "face": "(100)", "cells_in_the_ending": 1, "outer_planes_before_relaxing": "In₂N₂, Ga₂N₂ at 1.7 Å", "on_the_relaxed_bare_face": "each element's outermost atom lies at a depth of 0.0 Å for N, 0.1 Å for In and 1.6 Å for Ga", "note": "The lattice lengths are the unstrained crystal's, and the bare levels the strained film's.", "hse06_gap_eV": 1.59, "r2scan_rvv10_gap_without_spin_orbit_coupling_eV": 0.82, "spin_orbit_coupling_included": true, "bare_ionisation_energy_eV": 5.48, "bare_electron_affinity_eV": 3.89}, "fit": "1 cell of InGaN₂(100) on 4 of LiRhO₂(0001), with [001] along [10-10], in 31.9 Å² and 120 atoms; the film is strained by +3.8% and −3.6% in the plane and −0.1% along its normal", "values": {"valence_offset_eV": 0.46, "conduction_offset_eV": -1.32, "work_of_separation_J_per_m2": 1.49, "shortest_distance_across_A": 1.92, "interface_dipole_eV": 2.18, "alignment": "straddling (type I), with the lower conduction edge in InGaN₂ and the higher valence edge in InGaN₂"}, "standard_errors": {}, "definitions": {"valence_offset_eV": "The film's valence edge less the substrate's.", "conduction_offset_eV": "The film's conduction edge less the substrate's.", "work_of_separation_J_per_m2": "The energy to part the interface into two relaxed slabs, with the film still strained.", "shortest_distance_across_A": "The shortest distance between an atom of the substrate and one of the film.", "interface_dipole_eV": "How far joining raises the film's levels against the substrate's, from where a common vacuum level puts them."}, "search": ["the learned potential PET-MAD, with D3's dispersion, relaxed 32 placings of 2 pairs of endings, and has a work of separation of 1.52 J/m² for this one", "LiRhO₂(0001) is made neutral by a partly filled outer plane, and ends, before relaxing and in 2 cells of its face, in Li, O₂ at 1.2 Å, Rh₂ at 2.3 Å", "InGaN₂ ends, before relaxing and in one cell of its face, in In₂N₂, Ga₂N₂ at 1.7 Å", "InGaN₂'s indices are on its ordered cell's axes, and its (100) is the (11-20) face of its parent wurtzite"], "other_endings": ["in the same DFT with InGaN₂ ending in Ga₂N₂, In₂N₂ at 1.7 Å, which ranks 0.52 J/m² behind: valence offset −0.99 eV, conduction offset −2.78 eV, dipole +1.97 eV and work of separation 0.97 J/m², with a bare ionisation energy of 6.73 eV for InGaN₂ and N–Li nearest across (its joined cell's furthest atom, of Li, moved 2.91 Å; less sure, for a field in a slab, charge in r²SCAN's own bands, a rearranged joined cell and a rearranged bare slab)"], "bonding": "shortest distance across 1.92 Å (N–Li, the film's atom first); contacts within 1.17 times their covalent radii and 0.7 Å of both atoms' shortest: N–Li 6.3 per nm² at 1.92 Å", "structure": {"cell_A": [[0.0, 5.256, 0.0], [-6.069, 0.0, 0.0], [0.0, 0.0, 56.0]], "symbols": "Li O O Rh Rh O O Li Li O O Rh Rh O O Li Li O O Rh Rh O O Li Li O O Rh Rh O O Li Li O O Rh Rh O O Li Li O O Rh Rh O O Li Li O O Rh Rh O O Li Li O O Rh Rh O O Li Ga Ga N N In In N N Ga Ga N N In In N N Ga Ga N N In In N N Ga Ga N N In In N N Ga Ga N N In In N N Ga Ga N N In In N N Ga Ga N N In In N N", "substrate_atoms": 64, "positions_from_the_learned_potential_A": [[-3.03, 3.55, 7.48], [-1.52, 2.68, 8.26], [-3.04, 5.22, 8.33], [-3.04, 1.75, 9.35], [-1.52, 4.39, 9.42], [-1.52, 0.91, 10.45], [-3.04, 3.47, 10.48], [-1.51, 2.63, 11.7], [-3.03, 5.25, 11.71], [-3.03, 1.75, 12.93], [-1.52, 4.38, 12.93], [-1.52, 0.88, 14.02], [-3.03, 3.5, 14.02], [-3.03, 5.26, 15.1], [-1.52, 2.63, 15.1], [-3.03, 1.75, 16.34], [-1.52, 4.38, 16.34], [-1.52, 0.88, 17.59], [-3.03, 3.5, 17.59], [-3.03, 5.26, 18.67], [-1.52, 2.63, 18.67], [-1.52, 4.38, 19.76], [-3.03, 1.75, 19.76], [-1.51, 0.91, 20.99], [-3.03, 3.5, 21.0], [-3.05, 0.01, 22.22], [-1.54, 2.65, 22.2], [-1.52, 4.4, 23.28], [-3.04, 1.76, 23.31], [-3.01, 3.54, 24.35], [-1.49, 0.87, 24.4], [-1.69, 2.58, 25.36], [-6.07, 3.55, 7.48], [-4.55, 2.68, 8.26], [-0.0, 5.22, 8.33], [-0.0, 1.75, 9.35], [-4.55, 4.39, 9.42], [-4.55, 0.91, 10.45], [-0.0, 3.47, 10.48], [-4.55, 2.63, 11.7], [-6.06, 5.25, 11.71], [-6.07, 1.75, 12.93], [-4.55, 4.38, 12.93], [-4.55, 0.88, 14.02], [-6.07, 3.5, 14.02], [-6.07, 5.26, 15.1], [-4.55, 2.63, 15.1], [-6.07, 1.75, 16.34], [-4.55, 4.38, 16.34], [-4.55, 0.88, 17.59], [-6.07, 3.5, 17.59], [-6.07, 5.26, 18.67], [-4.55, 2.63, 18.67], [-4.55, 4.38, 19.76], [-6.07, 1.75, 19.76], [-4.56, 0.87, 20.99], [-0.01, 3.53, 20.99], [-6.05, 0.02, 22.2], [-4.54, 2.64, 22.23], [-4.55, 4.39, 23.31], [-6.06, 1.77, 23.28], [-0.03, 3.49, 24.4], [-4.57, 0.92, 24.35], [-5.9, 5.21, 25.36], [-0.03, 0.15, 48.18], [-1.49, 2.78, 48.18], [-5.94, 1.95, 48.51], [-1.64, 4.57, 48.52], [-4.79, 2.66, 46.88], [-2.8, 0.03, 46.88], [-4.91, 4.82, 46.77], [-2.68, 2.19, 46.77], [-5.88, 0.09, 45.1], [-1.71, 2.71, 45.1], [-5.96, 2.02, 45.16], [-1.63, 4.64, 45.16], [-4.83, 2.68, 43.48], [-2.76, 0.06, 43.48], [-4.9, 4.84, 43.48], [-2.69, 2.22, 43.48], [-5.86, 0.08, 41.81], [-1.72, 2.71, 41.81], [-5.97, 2.01, 41.81], [-1.61, 4.64, 41.81], [-4.83, 2.68, 40.14], [-2.76, 0.06, 40.14], [-4.9, 4.84, 40.14], [-2.69, 2.22, 40.14], [-5.86, 0.08, 38.47], [-1.72, 2.71, 38.47], [-5.97, 2.01, 38.47], [-1.61, 4.64, 38.47], [-4.83, 2.68, 36.8], [-2.76, 0.06, 36.8], [-4.9, 4.84, 36.8], [-2.69, 2.22, 36.8], [-5.86, 0.08, 35.13], [-1.72, 2.71, 35.13], [-5.97, 2.01, 35.13], [-1.61, 4.64, 35.14], [-4.83, 2.68, 33.46], [-2.76, 0.06, 33.47], [-4.9, 4.84, 33.47], [-2.69, 2.22, 33.46], [-5.86, 0.08, 31.8], [-1.72, 2.71, 31.8], [-5.97, 2.01, 31.8], [-1.61, 4.64, 31.8], [-4.82, 2.66, 30.12], [-2.75, 0.04, 30.11], [-4.89, 4.83, 30.16], [-2.69, 2.2, 30.17], [-5.85, 0.05, 28.5], [-1.73, 2.68, 28.5], [-5.98, 1.98, 28.41], [-1.6, 4.61, 28.41], [-4.73, 2.7, 26.81], [-2.85, 0.07, 26.81], [-4.88, 4.78, 26.94], [-2.7, 2.15, 26.95]], "relaxed_positions_A": [[-3.03, 3.55, 7.48], [-1.52, 2.68, 8.26], [-3.04, 5.22, 8.33], [-3.04, 1.75, 9.35], [-1.52, 4.39, 9.42], [-1.52, 0.91, 10.45], [-3.04, 3.47, 10.48], [-1.51, 2.63, 11.7], [-3.03, 5.25, 11.71], [-3.03, 1.75, 12.93], [-1.52, 4.38, 12.93], [-1.52, 0.88, 14.02], [-3.03, 3.5, 14.02], [-3.03, 5.26, 15.1], [-1.52, 2.63, 15.1], [-3.03, 1.75, 16.34], [-1.52, 4.38, 16.34], [-1.52, 0.88, 17.59], [-3.03, 3.5, 17.59], [-3.03, 5.26, 18.67], [-1.52, 2.63, 18.67], [-1.52, 4.38, 19.76], [-3.03, 1.75, 19.76], [-1.51, 0.91, 21.01], [-3.03, 3.5, 21.0], [-3.05, 0.03, 22.27], [-1.54, 2.64, 22.24], [-1.52, 4.4, 23.31], [-3.04, 1.78, 23.36], [-3.01, 3.56, 24.39], [-1.49, 0.86, 24.43], [-1.69, 2.57, 25.4], [-6.07, 3.55, 7.48], [-4.55, 2.68, 8.26], [-0.0, 5.22, 8.33], [-0.0, 1.75, 9.35], [-4.55, 4.39, 9.42], [-4.55, 0.91, 10.45], [-0.0, 3.47, 10.48], [-4.55, 2.63, 11.7], [-6.06, 5.25, 11.71], [-6.07, 1.75, 12.93], [-4.55, 4.38, 12.93], [-4.55, 0.88, 14.02], [-6.07, 3.5, 14.02], [-6.07, 5.26, 15.1], [-4.55, 2.63, 15.1], [-6.07, 1.75, 16.34], [-4.55, 4.38, 16.34], [-4.55, 0.88, 17.59], [-6.07, 3.5, 17.59], [-6.07, 5.26, 18.67], [-4.55, 2.63, 18.67], [-4.55, 4.38, 19.76], [-6.07, 1.75, 19.76], [-4.56, 0.87, 21.0], [-0.01, 3.53, 21.01], [-6.05, 0.01, 22.24], [-4.53, 2.66, 22.27], [-4.55, 4.4, 23.36], [-6.06, 1.77, 23.31], [-0.03, 3.49, 24.43], [-4.57, 0.94, 24.39], [-5.89, 5.2, 25.4], [-0.03, 0.13, 48.17], [-1.49, 2.76, 48.17], [-5.94, 1.93, 48.51], [-1.64, 4.55, 48.51], [-4.79, 2.64, 46.88], [-2.8, 0.01, 46.88], [-4.91, 4.8, 46.77], [-2.68, 2.17, 46.77], [-5.88, 0.06, 45.1], [-1.71, 2.69, 45.1], [-5.96, 1.99, 45.16], [-1.63, 4.62, 45.16], [-4.83, 2.66, 43.47], [-2.76, 0.04, 43.47], [-4.9, 4.82, 43.47], [-2.69, 2.2, 43.47], [-5.86, 0.06, 41.8], [-1.72, 2.69, 41.8], [-5.97, 1.98, 41.8], [-1.61, 4.62, 41.81], [-4.83, 2.66, 40.13], [-2.76, 0.04, 40.14], [-4.9, 4.82, 40.14], [-2.69, 2.2, 40.14], [-5.86, 0.06, 38.47], [-1.72, 2.69, 38.47], [-5.97, 1.98, 38.47], [-1.61, 4.62, 38.47], [-4.83, 2.66, 36.8], [-2.76, 0.04, 36.8], [-4.9, 4.82, 36.8], [-2.69, 2.2, 36.8], [-5.86, 0.06, 35.13], [-1.72, 2.69, 35.13], [-5.97, 1.98, 35.13], [-1.61, 4.62, 35.13], [-4.83, 2.66, 33.46], [-2.76, 0.04, 33.46], [-4.9, 4.82, 33.46], [-2.69, 2.2, 33.46], [-5.86, 0.06, 31.79], [-1.72, 2.69, 31.79], [-5.97, 1.98, 31.79], [-1.61, 4.62, 31.79], [-4.83, 2.64, 30.11], [-2.75, 0.01, 30.11], [-4.89, 4.8, 30.17], [-2.69, 2.18, 30.17], [-5.85, 0.02, 28.5], [-1.73, 2.65, 28.5], [-5.98, 1.95, 28.4], [-1.6, 4.58, 28.4], [-4.73, 2.67, 26.8], [-2.85, 0.04, 26.8], [-4.87, 4.74, 26.96], [-2.72, 2.11, 26.96]], "largest_force_eV_per_A": 0.015}, "notes_on_the_results": {"warnings": ["LiRhO₂'s bare levels, and so the dipole, are those of its partly filled plane, and may be far from a real surface's. So may the line-up, where the crystals hardly bond.", "The joined cell has rearranged, moving an atom of Li in LiRhO₂ by 3.0 Å, and another search could end elsewhere.", "Alone, the slab of LiRhO₂ has rearranged, moving an atom of Li by 3.0 Å, much as in the joined cell. Its bare levels are that slab's, and the work is measured against it."]}, "run_times": ["structure search with the learned potential PET-MAD and D3 (120 atoms): 316 s on 16 vCPUs (AMD EPYC).", "r²SCAN+rVV10 potentials and edges of a bulk crystal in our DFT code, 2 runs (4 to 8 atoms): 4 to 7 s each on 16 vCPUs (AMD EPYC).", "HSE06 band edges of a bulk crystal in our DFT code, 2 runs (4 to 8 atoms): 5 to 22 s each on 16 vCPUs (AMD EPYC).", "r²SCAN+rVV10 relaxation of a slab in our DFT code, 5 runs (56 to 120 atoms): 77 to 676 s each on 16 vCPUs (Intel Xeon).", "r²SCAN+rVV10 single point of a slab in our DFT code, 5 runs (56 to 120 atoms): 29 to 165 s each on 16 vCPUs (Intel Xeon)."]}